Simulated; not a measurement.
{"material": "P4/nmm CaHCl(001) on F-43m InAs(100)", "family": "junctions of semiconductors and insulators", "design": {"substrate": "InAs", "film": "CaHCl", "fit": 1}, "method": "One abrupt interface between two stoichiometric slabs in vacuum, at 0 K, with the film strained to the substrate. Indices are on the axes of each space group's standard setting. Each crystal was relaxed beforehand in r²SCAN+rVV10 in VASP. The learned potential PET-MAD ranked its faces and endings, and with D3 chose the arrangement, and but for magnetic metals and some other magnets set the film's thinning and inner displacements and each slab's far face, which DFT holds as they are. r²SCAN+rVV10 in our DFT code (PAW, 480 eV, dipole correction) relaxed up to 6 Å on each side of the interface, and the same atoms of each slab alone, for up to three pairs of endings. The values are those of the pair with the highest work of separation less the cost of its two cuts, which is the potential's less what the bare slabs gain in DFT. Band edges are those of the unstrained bulk crystals in HSE06, plus any spin–orbit shift from r²SCAN in VASP, lined up by the atoms' potentials in each slab's middle, and followed to the interface along any field there.", "check_against_measurements": {"summary": "The valence offsets were compared with published measurements on 103 pairs, whatever face was measured, and the conduction offsets on 40, many of them derived from measured gaps. They were 0.91 and 0.93 eV off (root mean square). Half of the valence offsets were within 0.38 eV, but 19 missed by over 1 eV, and the worst by 3.9 eV. Sorted afterwards, those with a face that is said to be made neutral by a partly filled plane, or with a warning of a field, did no better than predicting no change, and those with a gap of over 6 eV were about 1.2 eV off. The work and the dipole are unchecked. About a fifth of the library was added after this comparison: most of its magnets, ordered alloys and semimetals, every crystal of over 24 atoms, and those with Pr, Nd or a noble gas.", "properties": {"valence offset": {"bar": "missed, with a mean error in a change of 0.92 eV, against a bar of 0.35 and 1.76 for predicting no change", "least_change_taken_as_resolved": "0.95 eV"}, "conduction offset": {"bar": "missed, with a mean error in a change of 0.70 eV, against a bar of 0.35 and 1.42 for predicting no change", "least_change_taken_as_resolved": "0.95 eV"}}}, "known_limit": "Our DFT code often warns that a k-mesh, which is shifted off Γ, lacks the crystal's symmetry. For 107 bulk crystals with that warning, the HSE06 gaps were within 0.1 eV of VASP's. Its effect on the slabs is untested.", "warnings": ["Nothing tests how far the two crystals would react in time, or whether this interface could be grown. Other faces, endings or oxygen contents can give very different values."], "caution": "Some of these results are doubtful; see the notes after them.", "substrate": {"formula": "InAs", "space_group": "F-43m", "lattice_lengths_A": [6.088, 6.088, 6.088], "face": "(100)", "cells_in_the_ending": 2, "outer_planes_before_relaxing": "In, As₂ at 1.5 Å", "on_the_relaxed_bare_face": "each element's outermost atom lies at a depth of 0.0 Å for In and 0.2 Å for As", "hse06_gap_eV": 0.29, "r2scan_rvv10_gap_without_spin_orbit_coupling_eV": 0.12, "spin_orbit_coupling_included": true, "bare_ionisation_energy_eV": 4.79, "bare_electron_affinity_eV": 4.5}, "film": {"formula": "CaHCl", "space_group": "P4/nmm", "lattice_lengths_A": [3.808, 3.808, 6.808], "face": "(001)", "cells_in_the_ending": 1, "outer_planes_before_relaxing": "Cl, Ca at 1.1 Å, H₂ at 2.4 Å", "on_the_relaxed_bare_face": "each element's outermost atom lies at a depth of 0.0 Å for Cl, 1.1 Å for Ca and 2.4 Å for H", "note": "The lattice lengths are the unstrained crystal's, and the bare levels the strained film's.", "hse06_gap_eV": 4.92, "r2scan_rvv10_gap_without_spin_orbit_coupling_eV": 4.17, "spin_orbit_coupling_included": false, "bare_ionisation_energy_eV": 7.16, "bare_electron_affinity_eV": 2.24}, "fit": "5 cells of CaHCl(001) on 4 of InAs(100), with [2-10] along [01-1], in 74.1 Å² and 154 atoms; the film is strained by +1.1% and +1.1% in the plane and −1.4% along its normal", "values": {"valence_offset_eV": -2.78, "conduction_offset_eV": 1.85, "work_of_separation_J_per_m2": 0.2, "shortest_distance_across_A": 3.05, "interface_dipole_eV": -0.41, "alignment": "straddling (type I), with the lower conduction edge in InAs and the higher valence edge in InAs"}, "standard_errors": {}, "definitions": {"valence_offset_eV": "The film's valence edge less the substrate's.", "conduction_offset_eV": "The film's conduction edge less the substrate's.", "work_of_separation_J_per_m2": "The energy to part the interface into two relaxed slabs, with the film still strained.", "shortest_distance_across_A": "The shortest distance between an atom of the substrate and one of the film.", "interface_dipole_eV": "How far joining raises the film's levels against the substrate's, from where a common vacuum level puts them."}, "search": ["the learned potential PET-MAD, with D3's dispersion, relaxed 32 placings of 2 pairs of endings, and has a work of separation of 0.20 J/m² for this one", "InAs(100) is made neutral by a partly filled outer plane, and ends, before relaxing and in 2 cells of its face, in In, As₂ at 1.5 Å", "CaHCl ends, before relaxing and in one cell of its face, in Cl, Ca at 1.1 Å, H₂ at 2.4 Å"], "other_endings": ["in the same DFT with InAs ending in As, In₂ at 1.5 Å, which ranks 0.31 J/m² behind: valence offset −2.20 eV, conduction offset +2.43 eV, dipole +0.07 eV and work of separation 0.22 J/m², with a bare ionisation energy of 4.89 eV for InAs and Cl–In nearest across (its joined cell's furthest atom, of In, moved 2.63 Å; less sure, for next to no gap in the joined cell, states deep in a bare slab's gap, a rearranged joined cell and a rearranged bare slab)"], "bonding": "shortest distance across 3.05 Å (Cl–In, the film's atom first); contacts within 1.17 times their covalent radii and 0.7 Å of both atoms' shortest: none", "structure": {"cell_A": [[0.0, 8.609, 0.0], [-8.609, 0.0, 0.0], [0.0, 0.0, 57.6]], "symbols": "In As As In In As As In In As As In In As As In In As As In In As As In In As As In In As As In In As As In In As As In In As As In In As As In In As As In In As As In In As As In In As As In Cl Ca H H Ca Cl Cl Ca H H Ca Cl Cl Ca H H Ca Cl Cl Ca H H Ca Cl Cl Ca H H Ca Cl Cl Ca H H Ca Cl Cl Ca H H Ca Cl Cl Ca H H Ca Cl Cl Ca H H Ca Cl Cl Ca H H Ca Cl Cl Ca H H Ca Cl Cl Ca H H Ca Cl Cl Ca H H Ca Cl Cl Ca H H Ca Cl Cl Ca H H Ca Cl", "substrate_atoms": 64, "positions_from_the_learned_potential_A": [[-4.3, 4.3, 7.25], [-6.79, 4.31, 7.37], [-1.81, 4.31, 7.37], [-2.15, 6.46, 8.97], [-2.15, 2.15, 8.97], [-0.0, 2.15, 10.51], [-8.61, 6.46, 10.51], [-4.3, 4.3, 12.02], [-0.0, 4.3, 12.02], [-6.46, 4.3, 13.54], [-2.15, 4.3, 13.54], [-6.46, 2.15, 15.06], [-2.15, 2.15, 15.06], [-0.0, 2.15, 16.58], [0.0, 6.46, 16.58], [-4.3, 4.3, 18.1], [0.0, 4.3, 18.1], [-6.46, 4.3, 19.63], [-2.15, 4.3, 19.63], [-6.46, 2.15, 21.15], [-6.46, 6.46, 21.15], [0.0, 2.15, 22.67], [0.0, 6.46, 22.67], [-4.3, 4.3, 24.19], [0.0, 4.3, 24.19], [-6.47, 4.27, 25.7], [-2.14, 4.33, 25.72], [-2.09, 6.5, 27.24], [-2.21, 2.18, 27.25], [-0.09, 1.75, 28.87], [-8.52, 6.75, 28.84], [-8.57, 4.25, 28.99], [-8.6, 8.61, 7.25], [-2.49, 0.0, 7.37], [-6.11, 0.0, 7.37], [-6.46, 2.16, 8.97], [-6.46, 6.46, 8.97], [-4.3, 6.45, 10.51], [-4.3, 2.16, 10.51], [-0.0, 8.61, 12.02], [-4.3, 8.61, 12.02], [-2.15, 0.0, 13.54], [-6.46, 8.61, 13.54], [-2.15, 6.46, 15.06], [-6.46, 6.46, 15.06], [-4.3, 6.46, 16.58], [-4.3, 2.15, 16.58], [0.0, 0.0, 18.1], [-4.3, 0.0, 18.1], [-2.15, 0.0, 19.63], [-6.46, 0.0, 19.63], [-2.15, 6.46, 21.15], [-2.15, 2.15, 21.15], [-4.3, 6.46, 22.67], [-4.3, 2.15, 22.67], [0.0, 0.0, 24.19], [-4.3, 0.0, 24.19], [-2.16, 0.03, 25.71], [-6.45, 8.58, 25.7], [-6.55, 2.11, 27.23], [-6.41, 6.42, 27.22], [-4.24, 6.2, 28.82], [-4.42, 2.56, 28.82], [-4.38, 0.07, 28.92], [-7.25, 6.34, 50.35], [-6.39, 0.31, 49.22], [-8.12, 8.06, 47.92], [-5.53, 7.2, 47.92], [-7.26, 6.34, 46.62], [-6.39, 0.31, 45.58], [-7.25, 6.33, 43.58], [-6.39, 0.31, 42.53], [-8.11, 8.06, 41.22], [-5.53, 7.19, 41.22], [-7.25, 6.34, 39.91], [-6.39, 0.31, 38.87], [-7.25, 6.33, 36.86], [-6.39, 0.32, 35.81], [-8.1, 8.08, 34.49], [-5.54, 7.21, 34.54], [-7.25, 6.35, 33.21], [-6.33, 0.28, 32.04], [-3.81, 8.06, 50.35], [-2.95, 2.03, 49.22], [-4.67, 1.17, 47.92], [-2.09, 0.31, 47.92], [-3.81, 8.06, 46.62], [-2.94, 2.03, 45.58], [-3.8, 8.06, 43.58], [-2.94, 2.03, 42.53], [-4.67, 1.17, 41.22], [-2.08, 0.31, 41.22], [-3.81, 8.06, 39.91], [-2.94, 2.03, 38.87], [-3.8, 8.06, 36.86], [-2.93, 2.02, 35.81], [-4.67, 1.17, 34.52], [-2.07, 0.31, 34.54], [-3.8, 8.04, 33.26], [-2.89, 2.03, 32.17], [-5.53, 2.89, 50.35], [-4.67, 5.48, 49.22], [-6.39, 4.62, 47.92], [-3.81, 3.75, 47.92], [-5.54, 2.89, 46.62], [-4.67, 5.47, 45.58], [-5.53, 2.89, 43.58], [-4.67, 5.47, 42.53], [-6.39, 4.61, 41.22], [-3.8, 3.75, 41.22], [-5.53, 2.89, 39.91], [-4.67, 5.47, 38.87], [-5.53, 2.89, 36.86], [-4.68, 5.47, 35.81], [-6.4, 4.6, 34.53], [-3.81, 3.73, 34.56], [-5.5, 2.89, 33.19], [-4.67, 5.43, 32.24], [-2.09, 4.62, 50.35], [-1.23, 7.2, 49.22], [-2.95, 6.34, 47.92], [-0.37, 5.47, 47.92], [-2.09, 4.61, 46.62], [-1.22, 7.2, 45.58], [-2.08, 4.61, 43.58], [-1.22, 7.2, 42.53], [-2.95, 6.34, 41.22], [-0.36, 5.47, 41.22], [-2.08, 4.61, 39.91], [-1.22, 7.2, 38.87], [-2.08, 4.61, 36.86], [-1.21, 7.21, 35.81], [-2.95, 6.34, 34.58], [-0.36, 5.48, 34.54], [-2.1, 4.63, 33.3], [-1.29, 7.2, 32.18], [-0.37, 1.17, 50.35], [-8.11, 3.75, 49.22], [-1.23, 2.89, 47.92], [-7.26, 2.03, 47.92], [-0.37, 1.17, 46.62], [-8.11, 3.75, 45.58], [-0.36, 1.17, 43.58], [-8.11, 3.75, 42.53], [-1.22, 2.89, 41.22], [-7.25, 2.03, 41.22], [-0.36, 1.17, 39.91], [-8.11, 3.75, 38.87], [-0.36, 1.17, 36.86], [-8.1, 3.75, 35.81], [-1.2, 2.89, 34.52], [-7.25, 2.03, 34.47], [-0.36, 1.17, 33.13], [-8.1, 3.83, 32.11]], "relaxed_positions_A": [[-4.3, 4.3, 7.25], [-6.79, 4.31, 7.37], [-1.81, 4.31, 7.37], [-2.15, 6.46, 8.97], [-2.15, 2.15, 8.97], [-0.0, 2.15, 10.51], [-8.61, 6.46, 10.51], [-4.3, 4.3, 12.02], [0.0, 4.3, 12.02], [-6.46, 4.3, 13.54], [-2.15, 4.3, 13.54], [-6.46, 2.15, 15.06], [-2.15, 2.15, 15.06], [0.0, 2.15, 16.58], [0.0, 6.46, 16.58], [-4.3, 4.3, 18.1], [0.0, 4.3, 18.1], [-6.46, 4.3, 19.63], [-2.15, 4.3, 19.63], [-6.46, 2.15, 21.15], [-6.46, 6.46, 21.15], [0.0, 2.15, 22.67], [0.0, 6.46, 22.67], [-4.3, 4.3, 24.19], [0.0, 4.3, 24.19], [-6.47, 4.29, 25.7], [-2.14, 4.32, 25.72], [-2.11, 6.48, 27.26], [-2.18, 2.17, 27.26], [-0.04, 1.76, 28.86], [-8.55, 6.76, 28.88], [-8.57, 4.26, 29.14], [-8.6, 8.61, 7.25], [-2.49, 0.0, 7.37], [-6.11, 0.0, 7.37], [-6.46, 2.16, 8.97], [-6.46, 6.46, 8.97], [-4.3, 6.45, 10.51], [-4.3, 2.16, 10.51], [0.0, 8.61, 12.02], [-4.3, 8.61, 12.02], [-2.15, 0.0, 13.54], [-6.46, 8.61, 13.54], [-2.15, 6.46, 15.06], [-6.46, 6.46, 15.06], [-4.3, 6.46, 16.58], [-4.3, 2.15, 16.58], [0.0, 0.0, 18.1], [-4.3, 0.0, 18.1], [-2.15, 0.0, 19.63], [-6.46, 0.0, 19.63], [-2.15, 6.46, 21.15], [-2.15, 2.15, 21.15], [-4.3, 6.46, 22.67], [-4.3, 2.15, 22.67], [0.0, 0.0, 24.19], [-4.3, 0.0, 24.19], [-2.16, 0.02, 25.71], [-6.45, 8.59, 25.7], [-6.5, 2.13, 27.23], [-6.44, 6.44, 27.24], [-4.27, 6.15, 28.85], [-4.37, 2.53, 28.85], [-4.37, 0.04, 29.08], [-7.24, 6.34, 50.41], [-6.38, 0.31, 49.27], [-8.1, 8.06, 47.98], [-5.52, 7.2, 47.98], [-7.25, 6.34, 46.68], [-6.38, 0.31, 45.64], [-7.24, 6.34, 43.63], [-6.38, 0.31, 42.59], [-8.1, 8.06, 41.28], [-5.52, 7.2, 41.28], [-7.24, 6.34, 39.97], [-6.38, 0.31, 38.92], [-7.24, 6.34, 36.92], [-6.38, 0.32, 35.89], [-8.09, 8.07, 34.56], [-5.53, 7.21, 34.59], [-7.23, 6.35, 33.29], [-6.31, 0.29, 32.09], [-3.8, 8.06, 50.41], [-2.94, 2.04, 49.27], [-4.66, 1.17, 47.98], [-2.08, 0.31, 47.98], [-3.8, 8.06, 46.68], [-2.93, 2.03, 45.64], [-3.79, 8.06, 43.63], [-2.93, 2.03, 42.59], [-4.66, 1.17, 41.28], [-2.07, 0.31, 41.28], [-3.79, 8.06, 39.97], [-2.93, 2.03, 38.92], [-3.79, 8.06, 36.92], [-2.92, 2.03, 35.88], [-4.66, 1.17, 34.58], [-2.06, 0.31, 34.6], [-3.79, 8.05, 33.34], [-2.88, 2.02, 32.2], [-5.52, 2.9, 50.41], [-4.66, 5.48, 49.27], [-6.38, 4.62, 47.98], [-3.8, 3.76, 47.98], [-5.52, 2.9, 46.68], [-4.65, 5.48, 45.64], [-5.52, 2.89, 43.63], [-4.65, 5.48, 42.59], [-6.38, 4.62, 41.28], [-3.79, 3.75, 41.28], [-5.52, 2.89, 39.97], [-4.65, 5.48, 38.92], [-5.52, 2.89, 36.92], [-4.67, 5.47, 35.88], [-6.4, 4.6, 34.58], [-3.79, 3.73, 34.6], [-5.49, 2.89, 33.28], [-4.67, 5.44, 32.28], [-2.08, 4.62, 50.41], [-1.22, 7.2, 49.27], [-2.94, 6.34, 47.98], [-0.36, 5.48, 47.98], [-2.08, 4.62, 46.68], [-1.21, 7.2, 45.64], [-2.07, 4.61, 43.63], [-1.21, 7.2, 42.59], [-2.93, 6.34, 41.28], [-0.35, 5.47, 41.28], [-2.07, 4.62, 39.97], [-1.21, 7.2, 38.92], [-2.07, 4.61, 36.92], [-1.21, 7.2, 35.88], [-2.94, 6.33, 34.62], [-0.35, 5.48, 34.58], [-2.09, 4.63, 33.34], [-1.29, 7.2, 32.21], [-0.36, 1.18, 50.41], [-8.1, 3.76, 49.27], [-1.22, 2.9, 47.98], [-7.25, 2.03, 47.98], [-0.36, 1.17, 46.68], [-8.1, 3.75, 45.64], [-0.35, 1.17, 43.63], [-8.1, 3.75, 42.59], [-1.21, 2.9, 41.28], [-7.24, 2.03, 41.28], [-0.35, 1.17, 39.97], [-8.1, 3.75, 38.92], [-0.35, 1.17, 36.92], [-8.09, 3.75, 35.88], [-1.18, 2.9, 34.57], [-7.24, 2.03, 34.53], [-0.36, 1.16, 33.25], [-8.1, 3.84, 32.13]], "largest_force_eV_per_A": 0.051}, "notes_on_the_results": {"warnings": ["InAs's bare levels, and so the dipole, are those of its partly filled plane, and may be far from a real surface's. So may the line-up, where the crystals hardly bond.", "r²SCAN all but closes InAs's gap, so its edges are less sure.", "The joined cell has rearranged, moving an atom of In in InAs by 1.2 Å, and another search could end elsewhere.", "Alone, the slab of InAs has rearranged, moving an atom of In by 1.2 Å, much as in the joined cell. Its bare levels are that slab's, and the work is measured against it."]}, "run_times": ["structure search with the learned potential PET-MAD and D3 (154 atoms): 345 s on 16 vCPUs (AMD EPYC).", "r²SCAN+rVV10 potentials and edges of a bulk crystal in our DFT code, 2 runs (2 to 6 atoms): 4 s each on 16 vCPUs (AMD EPYC).", "HSE06 band edges of a bulk crystal in our DFT code, 2 runs (2 to 6 atoms): 6 s each on 16 vCPUs (AMD EPYC).", "r²SCAN+rVV10 relaxation of a slab in our DFT code, 5 runs (64 to 154 atoms): 71 to 437 s each on 16 vCPUs (Intel Xeon).", "r²SCAN+rVV10 single point of a slab in our DFT code, 5 runs (64 to 154 atoms): 65 to 411 s each on 16 vCPUs (AMD EPYC, Intel Xeon)."]}